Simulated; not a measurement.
{"reaction": "ZrCl4 + (CH3)2NNH2 → Zr(CH3N(CH3)NH)Cl3 + HCl", "what": "Protolysis in the gas: the CH3N(CH3)NH of (CH3)2NNH2 takes the place of Cl on Zr, and that leaves with its H.", "about": "One reaction of two uncharged molecules in the gas. The first is a precursor for atomic layer or chemical vapour deposition, a fragment of one or the product of its earlier exchanges, and the other a co-reactant, etchant, by-product or radical that it may meet. Such reactions run where doses overlap, and are only analogues of those on a surface. The reaction was listed by rule, so the same pair may react faster in another way, and its molecules may never have been made. Each is taken as a monomer, though some, such as BH3 and many of Al's, dimerise. Formulas show which atoms are joined, and no multiple bonds.", "method": {"program": "PySCF 2.15.1, in Gaussian basis sets with density fitting. Elements beyond Kr have scalar-relativistic core potentials, and lighter ones no relativity.", "search": "The learned potential OrbMol-v2 searched each molecule's shapes, conformers and spins. It sought the path from random guesses with the bonds half made, and by drawing the free molecules together, and followed each saddle down on both sides. Isomers of one complex are taken to interconvert freely.", "structures": "The lowest few forms of each molecule and the lowest path's saddles were relaxed in ωB97X-D3(BJ), in def2-TZVP with def2-SVP on C and H. So were that path's intermediates, and the reactants' complex and the deepest one where the potential binds them by over 34 kJ/mol, in one whole spin. That functional also gave the harmonic vibrations (by finite differences), the dipoles, the Mayer bond orders and the Hirshfeld charges, whose free atoms are spherical, spin-restricted Hartree–Fock ones.", "energies": "Single points on those structures in def2-TZVPD, with no counterpoise correction. ωB97M-V is the main method, and each molecule has the spin that is lowest in it. Open shells are unrestricted, and so is a singlet saddle, pair's complex or molecule with a partly filled d shell, where ωB97X-D3(BJ) finds that lower. Those states were tested for stability only in that functional, from which the others start. The d⁰ molecules of Cr, Ru and Os were tested too, unless a doubt says otherwise, but are taken as open shells only where all four functionals prefer that by 8 kJ/mol or more, since exact exchange favours it. Other singlet molecules are restricted and untested. r²SCAN has no exact exchange, and usually puts barriers too low. Spin–orbit coupling is left out, but for the levels of free O, OH and halogen atoms, which are from separate first-order PBE0 runs in our DFT code.", "CCSD(T)": "On restricted Hartree–Fock orbitals with a frozen core, in def2-TZVPP, plus MP2's change on going to def2-QZVPP. It isn't extrapolated to a complete basis. Transition metals' outer s and p shells, and the d shells of Ga to Br and In to I, are correlated in these valence bases with no counterpoise correction, which overbinds their saddles and complexes (by up to 26 kJ/mol, or 39%, in a few tests in MP2).", "thermal_terms": "Ideal gases at 1 bar, of rigid rotors with unscaled harmonic vibrations, each in one conformer. The entropy of modes under about 100 cm⁻¹ is damped by Grimme's formula. All the methods share these terms.", "rates": "Transition-state theory from the free reactants over each saddle, with Eckart's tunnelling. That is in series with their meeting, as hard spheres 5 Å across, and with the products' parting, by detailed balance with such a meeting (or for a single product, with its falling apart at kT/h). They're forward rates, in the limit of high pressure, with any complex in a steady state. An error of 10 kJ/mol changes one eightfold at 300 °C. The shared entropies' error can be tenfold too, and isn't in the spread."}, "known_errors": ["Against measurements on small molecules, ωB97M-V missed three of our five marks. Its reaction enthalpies are off by 7 kJ/mol on average (8%) in 27 cases with no transition metal, which passed, and by 20 (24%) in 14 with one, which missed. Its 16 rates of abstraction are off threefold on average, which passed. Its 12 other rates are off twentyfold, and their changes between like cases by 106%, which missed. The worst are its only two of transition metals: Ti(NMe2)4 with NH3 is ten million times too slow, for no known reason, and Fe(CO)4 with H2, which changes spin, 20,000 times too fast. Its 20 activation energies are off by 7 kJ/mol (42%), which missed. In that order CCSD(T), which lacks that Ti case, is off by 6%, 16%, elevenfold, eightfold and 21%. Four more cases have no calculated rate. Nearly all the rates are of silanes and germanes, and none is of Mo, W, Ru, Rh or Ir, nor of an exchange between centres, a silylation, an addition to an oxo or a transfer of O.", "In 47 random cases with a rate, most of them small, a separate search from other random starts gave one over ten times higher in 1 (2%), by 300,000 times, and over ten times lower in 2.", "DFT refines only the potential's lowest saddle for a stage, unless that fails. "], "molecules": {"ZrCl4": {"spin": "singlet", "reacting_bonds": ["Zr–Cl 2.31 Å, order 1.12"], "charges_e": ["Zr +0.63"], "dipole_D": 0.01, "symmetry_number": 12}, "(CH3)2NNH2": {"spin": "singlet", "reacting_bonds": ["H–N 1.01 Å, order 0.99"], "dipole_D": 1.7, "symmetry_number": 1}, "Zr(CH3N(CH3)NH)Cl3": {"spin": "singlet", "reacting_bonds": ["Zr–N 1.99 Å, order 0.94; summed over that group's 2 donor atoms, 1.28"], "charges_e": ["Zr +0.60"], "dipole_D": 6.02, "symmetry_number": 1}, "HCl": {"spin": "singlet", "reacting_bonds": ["H–Cl 1.28 Å, order 0.99"], "dipole_D": 1.26, "symmetry_number": 1}}, "reaction_enthalpy_at_298_K_kJ_mol": {"ωB97M-V": 4.0, "PW6B95-D3(BJ)": 8.9, "PBE0-D3(BJ)": 10.2, "r²SCAN-D4": 13.0, "CCSD(T)": -3.5, "range": "16.5 kJ/mol, of values near zero", "signs": "differ"}, "of_which_zero_point_kJ_mol": -12.7, "reaction_entropy_at_298_K_J_mol_K": -21.7, "ωB97M-V_reaction_free_energy_at_1_bar_kJ_mol": {"100 °C": 12.3, "200 °C": 14.6, "300 °C": 16.8, "400 °C": 18.8}, "paths": [{"whole_spin": "singlet", "tries": 128, "path": "The lowest found. A lower one may exist.", "stages": [{"imaginary_mode_cm-1": "116i", "enthalpy_over_the_free_reactants_at_298_K_kJ_mol": {"ωB97M-V": 5.4, "PW6B95-D3(BJ)": 8.9, "PBE0-D3(BJ)": 4.9, "r²SCAN-D4": 5.2, "CCSD(T)": -0.8, "range": "9.7 kJ/mol, of values near zero", "signs": "too near zero to tell"}, "of_which_zero_point_kJ_mol": -8.0, "entropy_at_298_K_J_mol_K": -171.4, "parting": ["Zr–Cl 3.07 Å, order 0.28", "H–N 1.67 Å, order 0.11"], "forming": ["Zr–N 2.09 Å, order 0.75; summed over that group's 2 donor atoms, 1.11", "H–Cl 1.35 Å, order 0.80"], "charge_on_the_first_reactants_atoms_e": -0.18, "structure_Å": "Zr 0.00 0.00 0.00; Cl 1.51 1.43 1.10; Cl -2.18 0.81 -0.38; Cl -0.27 -1.64 1.65; Cl 0.58 1.99 -2.27; C -0.75 -1.29 -2.97; H -0.90 -0.21 -3.12; H -1.73 -1.77 -2.94; H -0.16 -1.69 -3.82; N -0.06 -1.53 -1.70; C 0.09 -2.97 -1.43; H 0.65 -3.45 -2.26; H 0.63 -3.11 -0.49; H -0.90 -3.42 -1.35; N 1.16 -0.80 -1.55; H 1.07 0.72 -2.24; H 1.99 -1.34 -1.73"}], "lowest_complexes_found": [{"what": "the reactants' complex", "enthalpy_over_the_free_reactants_at_298_K_kJ_mol": {"ωB97M-V": -108.9, "PW6B95-D3(BJ)": -104.2, "PBE0-D3(BJ)": -103.2, "r²SCAN-D4": -100.8, "range": "8.1 kJ/mol, 8% of their mean size", "signs": "agree"}, "entropy_at_298_K_J_mol_K": -175.1, "parting": ["Zr–Cl 2.41 Å, order 0.91", "H–N 1.01 Å, order 0.94"], "forming": ["Zr–N 2.36 Å, order 0.37; summed over that group's 2 donor atoms, 0.66", "H–Cl 2.80 Å, order 0.00"], "charge_on_the_first_reactants_atoms_e": -0.41}]}], "rates": {"°C": [100, 200, 300, 400], "log10_rate_constant_cm3_per_molecule_and_s": {"ωB97M-V": [-16.2, -15.9, -15.7, -15.5], "PW6B95-D3(BJ)": [-16.7, -16.3, -16.0, -15.7], "PBE0-D3(BJ)": [-16.1, -15.8, -15.6, -15.4], "r²SCAN-D4": [-16.2, -15.9, -15.6, -15.5], "CCSD(T)": [-15.3, -15.2, -15.1, -15.0], "range": [1.4, 1.1, 0.9, 0.7]}, "ωB97M-V_log10_chance_per_collision": [-6.7, -6.5, -6.3, -6.1], "ωB97M-V_limited_at_300_°C_by": "a saddle", "ωB97M-V_tunnelling_factor_at_the_highest_saddle": [1.0, 1.0, 1.0, 1.0]}, "run_times": ["search over shapes, conformers and spins, with the learned potential OrbMol-v2, 4 runs (2 to 15 atoms): 10 to 44 s each on 4 vCPUs (AMD EPYC, Intel Xeon).", "ωB97X-D3(BJ) relaxations and vibrations, and single points in four functionals, in PySCF, 2 runs (5 to 15 atoms): 164 to 841 s each on 8 vCPUs (AMD EPYC).", "ωB97X-D3(BJ) relaxations and vibrations, and single points in four functionals, in PySCF, 2 runs (2 to 12 atoms): 8 to 291 s each on 4 vCPUs (AMD EPYC).", "search for a reaction's path, with the learned potential OrbMol-v2, 2 runs (17 atoms): 360 to 411 s each on 16 vCPUs (AMD EPYC).", "ωB97X-D3(BJ) saddle search and vibrations, and single points in four functionals, in PySCF (17 atoms): 1,408 s on 16 vCPUs (AMD EPYC).", "ωB97X-D3(BJ) relaxation of a complex, its vibrations, and single points in four functionals, in PySCF (17 atoms): 1,044 s on 16 vCPUs (AMD EPYC).", "CCSD(T) in a triple-zeta basis, and MP2 in that and a quadruple-zeta one, in PySCF, 2 runs (15 to 17 atoms): 3,305 to 7,784 s each on 32 vCPUs (AMD EPYC).", "CCSD(T) in a triple-zeta basis, and MP2 in that and a quadruple-zeta one, in PySCF, 2 runs (5 to 12 atoms): 273 to 357 s each on 8 vCPUs (AMD EPYC).", "CCSD(T) in a triple-zeta basis, and MP2 in that and a quadruple-zeta one, in PySCF (2 atoms): 4 s on 4 vCPUs (AMD EPYC)."]}